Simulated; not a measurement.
{"series": "Selective deposition: Ru(acac)₂(CO)₂ [bis(acetylacetonato)dicarbonylruthenium] on a layer of each inhibitor on methylated amorphous SiO₂ (a model of SiOCH), with 2.8 Si–CH₃ and 1.4 OH per nm²", "what_changes": "the inhibitor", "about": "These values are gathered from the members' own records, and the series may have further members that aren't given here. A pair of members is compared in the methods that have both. The methods disagree on it if two put it in opposite orders, each by more than any stated margin, and it's otherwise too close to tell if one is within that margin. Signs are counted likewise. A percentage is null where the mean size is within the margin. Agreement between methods doesn't show that they're right.", "quantities": [{"quantity": "the whole precursor's adsorption energy on the full layer, in eV", "methods_and_checks": ["Plane-wave PAW DFT on slabs in the DFT code. Learned potentials proposed the structures, r²SCAN+rVV10 converged them, and any other method is a single point on those. Energies have no zero-point terms. Each member has the fastest of its searched reactions, by transition-state theory at 250 °C and 10 Pa, so the sort can change along the series. A product can fall back until its by-product leaves, or until a further step uses it up, which is assumed to take a second. An H atom that splits off an arriving molecule on a metal is assumed not to return. The layer is one packing in a small periodic cell, on an ideal slab, and a missing molecule repeats in every cell. A real layer has a range of gaps, and boundaries and dirt, and can spread aside to make room. A co-reactant can also change it, as by hydrolysing a silane's remaining ligands. So these numbers don't say whether a real film grows. No barrier in a layer has been checked against a measurement. Forty cases on layers were searched again, from another seed and with twice the effort. In r²SCAN+rVV10, 76 bound states moved by 0.06 eV on average (5% of the binding), and three were lower by 0.2 to 0.9 eV. 126 reactions' tops moved by 0.15 eV (13% of their mean distance from the gas's level): 12 were lower by 0.2 to 1.3 eV, and 14 higher by 0.2 to 1.0. So the fastest rate at 250 °C moved over a hundredfold on 17 of 75 faces. Both searches share their potentials and their rules for sites, and can miss the same path. These are calculated steps on ideal slabs, and no forecast of whether or where a film grows, even where the methods agree. A rule that we built on such steps called 22 of 50 published cases of selective deposition rightly (44%), where always saying “no selectivity” gets 25."], "members": [{"member": "AcOH [acetic acid]", "r²SCAN+rVV10": -0.95, "rev-vdW-DF2": -0.88, "optB88-vdW": -1.29, "HSE06-D3(BJ)": -1.07, "ωB97M-V": -1.04}, {"member": "SiMe₂(NMe₂)₂ [bis(dimethylamino)dimethylsilane]", "r²SCAN+rVV10": -0.82, "rev-vdW-DF2": -0.72, "optB88-vdW": -1.11, "HSE06-D3(BJ)": -0.9, "ωB97M-V": -0.89}, {"member": "SiMe₃(NMe₂) [(dimethylamino)trimethylsilane]", "r²SCAN+rVV10": -0.96, "rev-vdW-DF2": -0.9, "optB88-vdW": -1.3, "HSE06-D3(BJ)": -1.09, "ωB97M-V": -1.05}], "agreement": {"margin": 0.1, "all methods": {"on_each_member's_sign": {"agree": 3, "disagree": 0}, "on_each_pair's_order": {"agree": 2, "disagree": 0, "too_close_to_tell": 1}}, "rev-vdW-DF2 against r²SCAN+rVV10": {"on_each_member's_sign": {"agree": 3, "disagree": 0}, "on_each_pair's_order": {"agree": 2, "disagree": 0, "too_close_to_tell": 1}, "mean_difference": 0.0767, "mean_absolute_difference_as_percent_of_the_mean_size": 8.4, "mean_absolute_difference_in_changes_between_members_as_percent_of_their_mean_size": null}, "optB88-vdW against r²SCAN+rVV10": {"on_each_member's_sign": {"agree": 3, "disagree": 0}, "on_each_pair's_order": {"agree": 2, "disagree": 0, "too_close_to_tell": 1}, "mean_difference": -0.323, "mean_absolute_difference_as_percent_of_the_mean_size": 35.5, "mean_absolute_difference_in_changes_between_members_as_percent_of_their_mean_size": null}, "HSE06-D3(BJ) against r²SCAN+rVV10": {"on_each_member's_sign": {"agree": 3, "disagree": 0}, "on_each_pair's_order": {"agree": 2, "disagree": 0, "too_close_to_tell": 1}, "mean_difference": -0.11, "mean_absolute_difference_as_percent_of_the_mean_size": 12.1, "mean_absolute_difference_in_changes_between_members_as_percent_of_their_mean_size": null}, "ωB97M-V against r²SCAN+rVV10": {"on_each_member's_sign": {"agree": 3, "disagree": 0}, "on_each_pair's_order": {"agree": 2, "disagree": 0, "too_close_to_tell": 1}, "mean_difference": -0.0833, "mean_absolute_difference_as_percent_of_the_mean_size": 9.2, "mean_absolute_difference_in_changes_between_members_as_percent_of_their_mean_size": null}}}, {"quantity": "the energy of the fastest reaction's top on the full layer, from the reactants, in eV", "methods_and_checks": ["Plane-wave PAW DFT on slabs in the DFT code. Learned potentials proposed the structures, r²SCAN+rVV10 converged them, and any other method is a single point on those. Energies have no zero-point terms. Each member has the fastest of its searched reactions, by transition-state theory at 250 °C and 10 Pa, so the sort can change along the series. A product can fall back until its by-product leaves, or until a further step uses it up, which is assumed to take a second. An H atom that splits off an arriving molecule on a metal is assumed not to return. The layer is one packing in a small periodic cell, on an ideal slab, and a missing molecule repeats in every cell. A real layer has a range of gaps, and boundaries and dirt, and can spread aside to make room. A co-reactant can also change it, as by hydrolysing a silane's remaining ligands. So these numbers don't say whether a real film grows. No barrier in a layer has been checked against a measurement. Forty cases on layers were searched again, from another seed and with twice the effort. In r²SCAN+rVV10, 76 bound states moved by 0.06 eV on average (5% of the binding), and three were lower by 0.2 to 0.9 eV. 126 reactions' tops moved by 0.15 eV (13% of their mean distance from the gas's level): 12 were lower by 0.2 to 1.3 eV, and 14 higher by 0.2 to 1.0. So the fastest rate at 250 °C moved over a hundredfold on 17 of 75 faces. Both searches share their potentials and their rules for sites, and can miss the same path. These are calculated steps on ideal slabs, and no forecast of whether or where a film grows, even where the methods agree. A rule that we built on such steps called 22 of 50 published cases of selective deposition rightly (44%), where always saying “no selectivity” gets 25."], "members": [{"member": "AcOH [acetic acid]", "note": "O–H* + Ru(acac)₂(CO)₂ → O–Ru(acac)(CO)₂* + Hacac. Its top is a constrained structure, and no saddle.", "r²SCAN+rVV10": 1.03, "rev-vdW-DF2": 1.14, "optB88-vdW": 0.76, "HSE06-D3(BJ)": 0.99, "ωB97M-V": 0.88}, {"member": "SiMe₂(NMe₂)₂ [bis(dimethylamino)dimethylsilane]", "note": "O–H* + Ru(acac)₂(CO)₂ → O–Ru(acac)(CO)₂* + Hacac. Its top is a constrained structure, and no saddle.", "r²SCAN+rVV10": 0.58, "rev-vdW-DF2": 0.71, "optB88-vdW": 0.25, "HSE06-D3(BJ)": 0.56, "ωB97M-V": 0.43}, {"member": "SiMe₃(NMe₂) [(dimethylamino)trimethylsilane]", "note": "Ru(acac)₂(CO)₂ → Ru(acac)₂(CO)* + CO.", "r²SCAN+rVV10": 1.29, "rev-vdW-DF2": 1.36, "optB88-vdW": 0.83, "HSE06-D3(BJ)": 0.91, "ωB97M-V": 0.69}], "agreement": {"margin": 0.1, "all methods": {"on_each_member's_sign": {"agree": 3, "disagree": 0}, "on_each_pair's_order": {"agree": 2, "disagree": 1}}, "rev-vdW-DF2 against r²SCAN+rVV10": {"on_each_member's_sign": {"agree": 3, "disagree": 0}, "on_each_pair's_order": {"agree": 3, "disagree": 0}, "mean_difference": 0.103, "mean_absolute_difference_as_percent_of_the_mean_size": 10.7, "mean_absolute_difference_in_changes_between_members_as_percent_of_their_mean_size": 8.5}, "optB88-vdW against r²SCAN+rVV10": {"on_each_member's_sign": {"agree": 3, "disagree": 0}, "on_each_pair's_order": {"agree": 2, "disagree": 0, "too_close_to_tell": 1}, "mean_difference": -0.353, "mean_absolute_difference_as_percent_of_the_mean_size": 36.6, "mean_absolute_difference_in_changes_between_members_as_percent_of_their_mean_size": 26.8}, "HSE06-D3(BJ) against r²SCAN+rVV10": {"on_each_member's_sign": {"agree": 3, "disagree": 0}, "on_each_pair's_order": {"agree": 2, "disagree": 0, "too_close_to_tell": 1}, "mean_difference": -0.147, "mean_absolute_difference_as_percent_of_the_mean_size": 15.2, "mean_absolute_difference_in_changes_between_members_as_percent_of_their_mean_size": 50.7}, "ωB97M-V against r²SCAN+rVV10": {"on_each_member's_sign": {"agree": 3, "disagree": 0}, "on_each_pair's_order": {"agree": 2, "disagree": 1}, "mean_difference": -0.3, "mean_absolute_difference_as_percent_of_the_mean_size": 31.0, "mean_absolute_difference_in_changes_between_members_as_percent_of_their_mean_size": 63.4}}}]}